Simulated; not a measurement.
{"series": "Local modes of an interstitial H paired with another defect, in bulk hexagonal BN", "what_changes": "the partner, with the pair's charge", "about": "These values are gathered from the members' own records, and the series may have further members that aren't given here. A pair of members is compared in the methods that have both. The methods disagree on it if two put it in opposite orders, each by more than any stated margin, and it's otherwise too close to tell if one is within that margin. Signs are counted likewise. A percentage is null where the mean size is within the margin. Agreement between methods doesn't show that they're right.", "quantities": [{"quantity": "the harmonic wavenumber of the highest local vibrational mode of the defect's light atoms and their neighbours, in cm⁻¹", "methods_and_checks": ["Plane-wave PAW DFT in VASP, by finite displacements, in cells of 64 to 224 sites. Each method relaxes the defect itself, on one fixed lattice. A mode counts as local only outside the host's phonon bands, so a defect with none may still vibrate faster than one whose mode lies in a gap between them. Another method's value is for the mode that is highest in r²SCAN, though it may not be that method's own highest. It's r²SCAN's value times their ratio, which may be from a smaller cell or fewer k-points. A small v is a vacancy. For modes of H, r²SCAN passed a check against 43 measured lines, mostly stretches, in Si, Ge, III–V and II–VI compounds and oxides. Taking the anharmonic fundamental where one is given, it was 3.3% off on average and 12% at worst, and its changes between defects in one host were 15% off, with the right sign in all 61 that were over 3%. Ten of those stretches have only a harmonic value, which was 5% too high on average. With the same anharmonic shifts, HSE06 was about 4% off (mostly too high), PBEsol 6% (mostly too low) and RPBE 3%."], "members": [{"member": "v_B–H_i(-1)", "note": "In r²SCAN it lies 111% above the host's phonon bands. The light atom with the largest share is H (93%), which is nearest to N at 1.02 Å.", "r²SCAN": 3254.0, "HSE06": 3291.0, "PBEsol": 3080.0, "RPBE": 3189.0}, {"member": "v_B–H_i(-2)", "note": "In r²SCAN it lies 77% above the host's phonon bands. The light atom with the largest share is H (92%), which is nearest to N at 1.06 Å. Its form may be metastable in r²SCAN.", "r²SCAN": 2727.0, "HSE06": 2833.0, "PBEsol": 2382.0, "RPBE": 2593.0}, {"member": "v_B–H_i(0)", "note": "In r²SCAN it lies 116% above the host's phonon bands. The light atom with the largest share is H (93%), which is nearest to N at 1.02 Å.", "r²SCAN": 3323.0, "HSE06": 3405.0, "PBEsol": 3114.0, "RPBE": 3279.0}, {"member": "v_N–H_i(-1)", "note": "In r²SCAN it lies 80% above the host's phonon bands. The light atom with the largest share is H (92%), which is nearest to B at 1.17 Å.", "r²SCAN": 2767.0, "HSE06": 2777.0, "PBEsol": 2631.0, "RPBE": 2721.0}, {"member": "v_N–H_i(0)", "note": "In r²SCAN it lies 74% above the host's phonon bands. The light atom with the largest share is H (92%), which is nearest to B at 1.18 Å.", "r²SCAN": 2679.0, "HSE06": 2701.0, "PBEsol": 2548.0, "RPBE": 2634.0}, {"member": "H_i–H_i(0)", "note": "In r²SCAN it lies 189% above the host's phonon bands. The light atom with the largest share is H (50%), which is nearest to H at 0.73 Å.", "r²SCAN": 4455.0, "HSE06": 4477.0, "PBEsol": 4193.0, "RPBE": 4413.0}, {"member": "Be_B–H_i(0)", "note": "In r²SCAN it lies 114% above the host's phonon bands. The light atom with the largest share is H (94%), which is nearest to N at 1.03 Å.", "r²SCAN": 3301.0, "HSE06": 3346.0, "PBEsol": 3160.0, "RPBE": 3254.0}, {"member": "B_N–H_i(+1)", "note": "In r²SCAN it lies 37% above the host's phonon bands. The light atom with the largest share is H (92%), which is nearest to B at 1.27 Å and B at 1.30 Å.", "r²SCAN": 2118.0, "HSE06": 2152.0}, {"member": "B_N–H_i(-1)", "note": "In r²SCAN it lies 63% above the host's phonon bands. The light atom with the largest share is H (92%), which is nearest to B at 1.21 Å and B at 1.51 Å.", "r²SCAN": 2518.0, "HSE06": 2523.0, "PBEsol": 2436.0, "RPBE": 2487.0}, {"member": "B_N–H_i(0)", "note": "In r²SCAN it lies 53% above the host's phonon bands. The light atom with the largest share is H (92%), which is nearest to B at 1.23 Å and B at 1.38 Å.", "r²SCAN": 2355.0, "HSE06": 2348.0, "PBEsol": 2275.0, "RPBE": 2327.0}, {"member": "C_B–H_i(0)", "note": "In r²SCAN it lies 101% above the host's phonon bands. The light atom with the largest share is H (93%), which is nearest to C at 1.09 Å.", "r²SCAN": 3104.0, "HSE06": 3146.0, "PBEsol": 2976.0, "RPBE": 3062.0}, {"member": "C_N–H_i(0)", "note": "In r²SCAN it lies 92% above the host's phonon bands. The light atom with the largest share is H (94%), which is nearest to C at 1.11 Å.", "r²SCAN": 2965.0, "HSE06": 2989.0, "PBEsol": 2854.0, "RPBE": 2928.0}, {"member": "N_B–H_i(+1)", "note": "In r²SCAN it lies 89% above the host's phonon bands. The light atom with the largest share is H (92%), which is nearest to N at 1.05 Å.", "r²SCAN": 2906.0, "HSE06": 2990.0, "PBEsol": 2663.0, "RPBE": 2823.0}, {"member": "N_B–H_i(0)", "note": "In r²SCAN it lies 134% above the host's phonon bands. The light atom with the largest share is H (93%), which is nearest to N at 1.00 Å.", "r²SCAN": 3608.0, "HSE06": 3659.0, "PBEsol": 3491.0, "RPBE": 3563.0}, {"member": "O_N–H_i(+1)", "note": "In r²SCAN it lies 9% above the host's phonon bands. The light atom with the largest share is H (84%), which is nearest to B at 1.32 Å.", "r²SCAN": 1673.0, "HSE06": 1612.0, "PBEsol": 1716.0, "RPBE": 1848.0}, {"member": "O_N–H_i(0)", "note": "In r²SCAN it lies 72% above the host's phonon bands. The light atom with the largest share is H (93%), which is nearest to B at 1.19 Å.", "r²SCAN": 2649.0, "HSE06": 2676.0, "PBEsol": 2535.0, "RPBE": 2622.0}, {"member": "Mg_B–H_i(+1)", "note": "In r²SCAN it lies 123% above the host's phonon bands. The light atom with the largest share is H (93%), which is nearest to N at 1.02 Å and Mg at 2.13 Å.", "r²SCAN": 3431.0, "HSE06": 3446.0, "PBEsol": 3299.0, "RPBE": 3399.0}, {"member": "Mg_B–H_i(0)", "note": "In r²SCAN it lies 118% above the host's phonon bands. The light atom with the largest share is H (93%), which is nearest to N at 1.02 Å and Mg at 2.02 Å.", "r²SCAN": 3354.0, "HSE06": 3399.0, "PBEsol": 3201.0, "RPBE": 3313.0}, {"member": "Si_B–H_i(0)", "note": "In r²SCAN it lies 64% above the host's phonon bands. The light atom with the largest share is H (97%), which is nearest to Si at 1.44 Å.", "r²SCAN": 2535.0, "HSE06": 2553.0, "PBEsol": 2413.0, "RPBE": 2492.0}], "agreement": {"margin": 10.0, "all methods": {"on_each_member's_sign": {"agree": 19, "disagree": 0}, "on_each_pair's_order": {"agree": 162, "disagree": 7, "too_close_to_tell": 2}}, "HSE06 against r²SCAN": {"on_each_member's_sign": {"agree": 19, "disagree": 0}, "on_each_pair's_order": {"agree": 168, "disagree": 1, "too_close_to_tell": 2}, "mean_difference": 31.6, "mean_absolute_difference_as_percent_of_the_mean_size": 1.3, "mean_absolute_difference_in_changes_between_members_as_percent_of_their_mean_size": 5.7}, "PBEsol against r²SCAN": {"on_each_member's_sign": {"agree": 18, "disagree": 0}, "on_each_pair's_order": {"agree": 147, "disagree": 6}, "mean_difference": -146.0, "mean_absolute_difference_as_percent_of_the_mean_size": 5.1, "mean_absolute_difference_in_changes_between_members_as_percent_of_their_mean_size": 13.3}, "RPBE against r²SCAN": {"on_each_member's_sign": {"agree": 18, "disagree": 0}, "on_each_pair's_order": {"agree": 150, "disagree": 2, "too_close_to_tell": 1}, "mean_difference": -36.5, "mean_absolute_difference_as_percent_of_the_mean_size": 1.9, "mean_absolute_difference_in_changes_between_members_as_percent_of_their_mean_size": 6.9}}}]}